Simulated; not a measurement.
{"material": "amorphous As₁₂Ge₁₀Te₇₈", "family": "chalcogenide glasses", "design": {"Ge": 10, "As": 12, "Sb": 0, "Si": 0, "Ga": 0, "chalcogens": {"Te": 100}}, "nominal_atomic_percent": {"As": 12, "Ge": 10, "Te": 78.0}, "method": "One small cell of this glass, which a learned potential quenched from the melt. r²SCAN-D3 in the DFT code relaxed the atoms without spin, in a cell whose volume the potential had set, and HSE06 was run on the result. A gap lies between a cell's highest filled and lowest empty levels at Γ. The gap without tail states leaves about four orbitals per hundred atoms out of each band. The formation energy is from the elements' crystals, with no correction. The quench is many orders of magnitude faster than any real melt's, and the glass has no hydrogen or pores, so a deposited film may be denser or lighter. This composition may crystallise or unmix when it is really melted. In tests r²SCAN-D3 lowered the potential's resting cells by 20 to 75 meV/atom, so the potential's structures are approximate.", "check_against_measurements": "None of these values has been checked against measurements.", "atoms_in_the_cell": {"As": 10, "Ge": 8, "Te": 64}, "shows_crystalline_order": false, "formation_energy_ev_per_atom": 0.11, "r2scan_gap_ev": 0.234, "r2scan_gap_without_tail_states_ev": 0.914, "hse06_gap_ev": 0.36, "hse06_gap_without_tail_states_ev": 1.228, "relaxation": {"converged": true, "steps": 14, "energy_change_ev": -4.55, "largest_force_left_ev_per_angstrom": 0.065}, "structure_from_the_learned_potential": {"cubic_cell_side_angstrom": 14.224, "positions_angstrom": {"As": [[6.708, 4.618, 4.998], [3.392, 8.71, 10.247], [5.737, 10.408, 0.69], [1.117, 8.381, 6.523], [13.258, 9.225, 5.424], [2.193, 1.823, 11.451], [6.434, 8.213, 3.137], [11.728, 7.253, 5.327], [10.94, 5.723, 12.938], [7.679, 4.775, 10.905]], "Ge": [[5.831, 13.938, 2.815], [13.79, 1.208, 8.702], [9.628, 2.213, 4.146], [11.279, 13.152, 7.683], [2.145, 7.739, 4.355], [2.881, 5.694, 8.42], [4.334, 2.717, 10.479], [13.672, 1.07, 4.738]], "Te": [[5.903, 6.306, 1.416], [4.986, 12.844, 6.586], [0.634, 5.736, 6.938], [1.209, 1.006, 6.655], [8.395, 6.466, 12.8], [0.169, 8.122, 2.612], [12.545, 6.638, 9.386], [8.358, 2.124, 11.708], [11.104, 4.558, 10.498], [14.053, 11.335, 13.51], [12.97, 5.87, 3.444], [8.616, 4.432, 3.172], [4.213, 3.388, 2.595], [10.202, 8.857, 3.834], [14.05, 5.012, 13.5], [10.472, 12.861, 5.124], [10.153, 0.551, 2.183], [6.146, 0.824, 10.676], [7.972, 1.079, 5.858], [0.411, 2.28, 2.634], [11.881, 3.025, 5.395], [11.297, 1.785, 8.013], [2.854, 9.05, 14.204], [7.971, 3.633, 7.111], [12.754, 2.462, 13.335], [2.768, 11.247, 6.093], [0.499, 3.231, 10.049], [10.336, 7.546, 1.365], [1.71, 12.557, 2.833], [9.603, 11.906, 11.041], [8.055, 6.34, 8.665], [4.103, 9.387, 3.755], [13.463, 13.384, 10.384], [10.494, 3.546, 0.25], [5.953, 11.138, 12.307], [12.335, 10.214, 7.816], [4.374, 7.796, 7.968], [5.575, 8.354, 11.71], [8.776, 13.049, 8.684], [11.821, 11.444, 0.894], [9.72, 9.42, 7.236], [8.739, 8.952, 9.816], [4.833, 2.096, 0.167], [4.335, 1.247, 4.338], [4.238, 12.586, 1.187], [2.09, 6.468, 10.826], [5.147, 4.955, 11.603], [13.109, 12.754, 4.234], [7.029, 7.167, 5.512], [0.019, 8.565, 12.997], [2.282, 3.445, 13.509], [11.803, 8.509, 11.395], [3.163, 6.483, 0.935], [3.533, 13.083, 9.61], [3.124, 11.876, 12.118], [0.571, 0.061, 0.961], [6.87, 12.087, 4.33], [8.095, 11.188, 1.721], [7.476, 1.013, 1.235], [1.308, 11.731, 8.537], [11.202, 14.208, 11.922], [9.935, 9.775, 13.814], [2.668, 5.219, 4.803], [4.106, 3.394, 7.987]]}}, "structure_relaxed_by_dft": {"cubic_cell_side_angstrom": 14.224, "positions_angstrom": {"As": [[7.054, 4.417, 5.081], [3.289, 9.003, 10.25], [5.766, 10.534, 0.93], [0.943, 8.173, 6.309], [13.048, 8.835, 5.179], [2.086, 2.09, 11.481], [6.35, 8.332, 3.424], [11.444, 6.937, 4.982], [11.078, 5.917, 12.427], [7.651, 4.736, 10.98]], "Ge": [[6.138, 14.012, 3.178], [13.929, 1.448, 8.774], [9.801, 2.116, 3.988], [10.848, 12.832, 7.813], [2.09, 7.557, 4.17], [2.898, 5.857, 8.502], [4.296, 2.935, 10.698], [13.95, 0.882, 4.863]], "Te": [[6.139, 6.743, 1.334], [4.796, 12.892, 6.784], [0.772, 5.564, 6.818], [1.412, 1.471, 6.771], [8.467, 6.436, 12.773], [0.356, 7.707, 2.165], [12.0, 6.645, 8.762], [8.637, 2.192, 12.694], [11.002, 4.414, 10.311], [13.94, 11.384, 12.968], [12.828, 5.627, 3.216], [9.093, 4.557, 3.374], [4.858, 3.218, 2.652], [9.823, 8.439, 3.464], [13.985, 4.918, 13.585], [10.562, 12.647, 5.11], [10.351, 0.488, 2.029], [5.755, 0.82, 11.134], [8.062, 1.297, 5.717], [0.684, 2.013, 2.716], [12.044, 2.63, 5.496], [11.327, 1.504, 8.023], [2.581, 9.078, 0.439], [8.363, 3.77, 7.285], [12.871, 2.374, 13.415], [2.348, 11.777, 6.294], [0.438, 3.591, 10.144], [10.996, 7.573, 1.042], [2.026, 12.243, 2.438], [9.364, 12.6, 10.944], [7.307, 6.22, 8.743], [3.976, 9.386, 3.972], [13.742, 13.674, 10.444], [10.489, 3.599, 14.196], [6.265, 10.87, 12.616], [12.338, 9.598, 7.607], [4.07, 8.121, 7.877], [5.52, 8.329, 11.808], [8.401, 13.669, 8.558], [11.481, 11.669, 0.417], [9.561, 9.834, 7.171], [8.306, 8.796, 9.362], [4.919, 1.993, 0.166], [4.266, 1.133, 4.504], [4.478, 12.935, 1.207], [1.756, 6.881, 10.644], [5.211, 5.017, 12.042], [13.286, 12.562, 4.776], [6.579, 6.943, 5.647], [0.127, 8.62, 12.803], [2.234, 3.503, 13.735], [11.777, 8.308, 11.025], [3.427, 6.513, 1.208], [3.75, 13.079, 9.915], [2.642, 11.977, 12.268], [0.495, 14.074, 1.041], [6.768, 11.771, 4.473], [8.096, 11.252, 1.962], [7.703, 0.903, 1.025], [1.638, 11.331, 8.947], [11.195, 0.465, 11.345], [10.085, 9.577, 13.533], [2.587, 5.035, 4.638], [4.306, 3.662, 8.176]]}}, "run_times": ["a learned potential's quench at 0.5 K/ps in LAMMPS, 4 melts to a run, 4 runs (400 atoms): 5,175 to 5,697 s each on 4 vCPUs (AMD EPYC).", "a learned potential's quench of 6 small cells in LAMMPS (81 atoms): 229 s on 4 vCPUs (AMD EPYC).", "r²SCAN-D3 relaxation, 6 runs (81 to 82 atoms): 237 to 397 s each on 16 vCPUs (AMD EPYC).", "r²SCAN-D3 single point, 6 runs (81 to 82 atoms): 14 to 18 s each on 16 vCPUs (AMD EPYC).", "HSE06 single point, 6 runs (81 to 82 atoms): 42 to 81 s each on 16 vCPUs (AMD EPYC, Intel Xeon)."]}